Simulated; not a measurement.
{"formula": "K2MgP2S6", "space_group": "P2_1/c", "property": "effective masses", "method": {"name": "r²SCAN+rVV10 without spin–orbit coupling or phonons, as the bare bands' conductivity masses, averaged over each edge's carriers at 300 K", "program": "The DFT code and BoltzTraP2 26.3.1", "known_error": "In our tests against HSE06 with spin–orbit coupling, r²SCAN's mean masses were 8% off for the electrons of 12 semiconductors and 13% off for the holes of nine, which were mostly too light."}, "notes": ["A carrier's mass is the harmonic mean over directions.", "The distance to the next band is the least at one k-point, among the states within 0.1 eV of the edge.", "Coordinates of k are in the reciprocal axes of the conventional cell.", "The remaining notes are on the crystal's structure and ground state.", "The gap in r²SCAN+rVV10 is typically 20 to 30% too narrow, by our tests."], "structure": {"cell": {"a": 6.171, "b": 12.115, "c": 8.479, "beta": 122.6}, "sites": [["K", "4e", 0.3173, 0.188, 0.534], ["Mg", "2a", 0, 0, 0], ["P", "4e", 0.3476, 0.5348, 0.3625], ["S", "4e", 0.0702, 0.0823, 0.7458], ["S", "4e", 0.2099, 0.668, 0.4259], ["S", "4e", 0.4612, 0.064, 0.2654]], "relaxed_in": "r²SCAN+rVV10", "starting_structure": "a guess, made by putting other elements into another crystal's structure, and relaxing or resizing it with learned potentials"}, "values": {"electron_mass_mₑ": 1.1, "electron_masses_by_direction_mₑ": {"along b": 0.84, "along a": 0.84, "normal to the ab plane": 2.2}, "electron_density_of_states_mass_mₑ": 1.7, "effective_density_of_conduction_states_at_300_K_per_cm3": 5.4e+19, "conduction_bottom_at": "near k = (0.39, 0.01, −0.22)", "distance_to_the_next_conduction_band_eV": 0.1, "hole_mass_mₑ": 1.8, "hole_masses_by_direction_mₑ": {"at 5° from the normal to the bc plane": 1.2, "along b": 1.4, "at 5° from c": 17}, "hole_density_of_states_mass_mₑ": 4.1, "effective_density_of_valence_states_at_300_K_per_cm3": 2.1e+20, "valence_top_at": "Γ", "distance_to_the_next_valence_band_eV": 0.06}, "ground_state": {"method": "r²SCAN+rVV10", "program": "dft", "energy_above_hull_meV_per_atom": 0, "magnetic_order": "none"}, "run_times": {"this_property": ["r²SCAN+rVV10 single point with band energies, 6 runs (22 atoms, 18 k-points): from 14 s (bands at 42 k-points) to 30 s (bands at 320 k-points) on 16 vCPUs (AMD EPYC), summing to 2.2 min.", "r²SCAN+rVV10 single point with band energies (22 atoms, 18 k-points, bands at 2 k-points): 10 s on 4 vCPUs (AMD EPYC).", "BoltzTraP2, band interpolation and Boltzmann transport (22 atoms, 12 bands, 679 irreducible k-points): 18 s on 4 vCPUs (AMD EPYC).", "Together these used 38 vCPU-minutes."]}}